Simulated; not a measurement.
{"series": "Paramagnetic pairs with N on a site of O in hafnon, HfSiO₄, at the charge +1", "what_changes": "its partner (a small v is a vacancy)", "about": "These values are gathered from the members' own records, and the series may have further members that aren't given here. A pair of members is compared in the methods that have both. The methods disagree on it if two put it in opposite orders, each by more than any stated margin, and it's otherwise too close to tell if one is within that margin. Signs are counted likewise. A percentage is null where the mean size is within the margin. Agreement between methods doesn't show that they're right.", "quantities": [{"quantity": "the principal hyperfine coupling of ¹⁷⁷Hf, for the shell and along the axis where it's largest in HSE06, in MHz", "methods_and_checks": ["These are calculated by DFT in VASP, in HSE06, a dielectric-dependent PBE0, r²SCAN and PBEsol, all at HSE06's static structure, with no spin–orbit coupling. Even in the hybrids, a small isotropic part can be off by tens of per cent or more for that reason, as each record's tests on radicals show. Each cell has one k-point. For the same spin density a coupling goes as 1/S. Against measured couplings, HSE06's median error in size was 7% for nuclei other than transition-metal guests' own, which passed our check, and 39% for those, which missed it: d³ and d⁵ ions were too small, and the d⁷ and d⁸ ions of Co, Ni and Cu too large."], "members": [{"member": "Al_Si, S = 1/2", "note": "never the lowest charge", "HSE06": -16.1, "DD-PBE0": -16.4, "r²SCAN": -17.7, "PBEsol": -13.4}, {"member": "F_O, S = 1/2", "HSE06": -26.7, "DD-PBE0": -27.2, "r²SCAN": -30.0, "PBEsol": -23.0}, {"member": "H_i, S = 1/2", "note": "never the lowest charge", "HSE06": -15.7, "DD-PBE0": -15.8, "r²SCAN": -17.0, "PBEsol": -14.3}, {"member": "N_O, S = 1/2", "note": "perhaps not the lowest state", "HSE06": 53.0, "DD-PBE0": 53.0, "r²SCAN": 52.4, "PBEsol": 53.9}, {"member": "P_Si, S = 1/2", "HSE06": -20.8, "DD-PBE0": -21.1, "r²SCAN": -23.1, "PBEsol": -17.5}], "agreement": {"margin": 1.0, "all methods": {"on_each_member's_sign": {"agree": 5, "disagree": 0}, "on_each_pair's_order": {"agree": 9, "disagree": 0, "too_close_to_tell": 1}}, "DD-PBE0 against HSE06": {"on_each_member's_sign": {"agree": 5, "disagree": 0}, "on_each_pair's_order": {"agree": 9, "disagree": 0, "too_close_to_tell": 1}, "mean_difference": -0.24, "mean_absolute_difference_as_percent_of_the_mean_size": 0.9, "mean_absolute_difference_in_changes_between_members_as_percent_of_their_mean_size": 0.7}, "r²SCAN against HSE06": {"on_each_member's_sign": {"agree": 5, "disagree": 0}, "on_each_pair's_order": {"agree": 9, "disagree": 0, "too_close_to_tell": 1}, "mean_difference": -1.82, "mean_absolute_difference_as_percent_of_the_mean_size": 6.9, "mean_absolute_difference_in_changes_between_members_as_percent_of_their_mean_size": 3.9}, "PBEsol against HSE06": {"on_each_member's_sign": {"agree": 5, "disagree": 0}, "on_each_pair's_order": {"agree": 9, "disagree": 0, "too_close_to_tell": 1}, "mean_difference": 2.4, "mean_absolute_difference_as_percent_of_the_mean_size": 9.1, "mean_absolute_difference_in_changes_between_members_as_percent_of_their_mean_size": 4.6}}}, {"quantity": "the principal hyperfine coupling of ¹⁷O, for the shell and along the axis where it's largest in HSE06, in MHz", "methods_and_checks": ["These are calculated by DFT in VASP, in HSE06, a dielectric-dependent PBE0, r²SCAN and PBEsol, all at HSE06's static structure, with no spin–orbit coupling. Even in the hybrids, a small isotropic part can be off by tens of per cent or more for that reason, as each record's tests on radicals show. Each cell has one k-point. For the same spin density a coupling goes as 1/S. Against measured couplings, HSE06's median error in size was 7% for nuclei other than transition-metal guests' own, which passed our check, and 39% for those, which missed it: d³ and d⁵ ions were too small, and the d⁷ and d⁸ ions of Co, Ni and Cu too large."], "members": [{"member": "Al_Si, S = 1/2", "note": "never the lowest charge", "HSE06": -34.2, "DD-PBE0": -34.1, "r²SCAN": -42.0, "PBEsol": -32.0}, {"member": "F_O, S = 1/2", "HSE06": -19.3, "DD-PBE0": -19.2, "r²SCAN": -21.9, "PBEsol": -20.7}, {"member": "H_i, S = 1/2", "note": "never the lowest charge", "HSE06": -51.5, "DD-PBE0": -50.9, "r²SCAN": -57.9, "PBEsol": -54.4}, {"member": "N_O, S = 1/2", "note": "perhaps not the lowest state", "HSE06": -8.96, "DD-PBE0": -8.67, "r²SCAN": -12.7, "PBEsol": -12.1}, {"member": "P_Si, S = 1/2", "HSE06": -15.5, "DD-PBE0": -15.4, "r²SCAN": -18.1, "PBEsol": -17.2}], "agreement": {"margin": 1.0, "all methods": {"on_each_member's_sign": {"agree": 5, "disagree": 0}, "on_each_pair's_order": {"agree": 10, "disagree": 0}}, "DD-PBE0 against HSE06": {"on_each_member's_sign": {"agree": 5, "disagree": 0}, "on_each_pair's_order": {"agree": 10, "disagree": 0}, "mean_difference": 0.238, "mean_absolute_difference_as_percent_of_the_mean_size": 0.9, "mean_absolute_difference_in_changes_between_members_as_percent_of_their_mean_size": 1.1}, "r²SCAN against HSE06": {"on_each_member's_sign": {"agree": 5, "disagree": 0}, "on_each_pair's_order": {"agree": 10, "disagree": 0}, "mean_difference": -4.63, "mean_absolute_difference_as_percent_of_the_mean_size": 17.9, "mean_absolute_difference_in_changes_between_members_as_percent_of_their_mean_size": 13.7}, "PBEsol against HSE06": {"on_each_member's_sign": {"agree": 5, "disagree": 0}, "on_each_pair's_order": {"agree": 10, "disagree": 0}, "mean_difference": -1.39, "mean_absolute_difference_as_percent_of_the_mean_size": 8.8, "mean_absolute_difference_in_changes_between_members_as_percent_of_their_mean_size": 11.7}}}, {"quantity": "the principal hyperfine coupling of ²⁹Si, for the shell and along the axis where it's largest in HSE06, in MHz", "methods_and_checks": ["These are calculated by DFT in VASP, in HSE06, a dielectric-dependent PBE0, r²SCAN and PBEsol, all at HSE06's static structure, with no spin–orbit coupling. Even in the hybrids, a small isotropic part can be off by tens of per cent or more for that reason, as each record's tests on radicals show. Each cell has one k-point. For the same spin density a coupling goes as 1/S. Against measured couplings, HSE06's median error in size was 7% for nuclei other than transition-metal guests' own, which passed our check, and 39% for those, which missed it: d³ and d⁵ ions were too small, and the d⁷ and d⁸ ions of Co, Ni and Cu too large."], "members": [{"member": "Al_Si, S = 1/2", "note": "never the lowest charge", "HSE06": -31.4, "DD-PBE0": -31.5, "r²SCAN": -33.1, "PBEsol": -32.1}, {"member": "F_O, S = 1/2", "HSE06": 36.0, "DD-PBE0": 36.2, "r²SCAN": 37.6, "PBEsol": 32.6}, {"member": "H_i, S = 1/2", "note": "never the lowest charge", "HSE06": 29.0, "DD-PBE0": 29.3, "r²SCAN": 29.4, "PBEsol": 24.7}, {"member": "N_O, S = 1/2", "note": "perhaps not the lowest state", "HSE06": -75.6, "DD-PBE0": -76.0, "r²SCAN": -78.2, "PBEsol": -70.0}, {"member": "P_Si, S = 1/2", "HSE06": 1.28, "DD-PBE0": 1.3, "r²SCAN": 1.5, "PBEsol": 1.27}], "agreement": {"margin": 1.0, "all methods": {"on_each_member's_sign": {"agree": 5, "disagree": 0}, "on_each_pair's_order": {"agree": 10, "disagree": 0}}, "DD-PBE0 against HSE06": {"on_each_member's_sign": {"agree": 5, "disagree": 0}, "on_each_pair's_order": {"agree": 10, "disagree": 0}, "mean_difference": 0.004, "mean_absolute_difference_as_percent_of_the_mean_size": 0.6, "mean_absolute_difference_in_changes_between_members_as_percent_of_their_mean_size": 0.6}, "r²SCAN against HSE06": {"on_each_member's_sign": {"agree": 5, "disagree": 0}, "on_each_pair's_order": {"agree": 10, "disagree": 0}, "mean_difference": -0.416, "mean_absolute_difference_as_percent_of_the_mean_size": 3.8, "mean_absolute_difference_in_changes_between_members_as_percent_of_their_mean_size": 3.7}, "PBEsol against HSE06": {"on_each_member's_sign": {"agree": 5, "disagree": 0}, "on_each_pair's_order": {"agree": 10, "disagree": 0}, "mean_difference": -0.562, "mean_absolute_difference_as_percent_of_the_mean_size": 8.1, "mean_absolute_difference_in_changes_between_members_as_percent_of_their_mean_size": 8.2}}}]}